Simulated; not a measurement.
{"property": "segregation of a dopant, solute or vacancy to a planar fault", "host": "GaP", "host_structure": "zinc-blende", "fault": "antiphase boundary on (1 1 0)", "guest": "In on a site of Ga, neutral", "series": ["Guests on sites of Ga at the antiphase boundary on (1 1 0) in zinc-blende GaP"], "definition": "A segregation energy is that of the cell with the guest at a site, less that with it at the reference, 8.7 Å from the fault's middle. A negative one means that the fault binds the guest. The two elements change places across the boundary, so that as built like atoms bond, as many of each. As the clean fault relaxed, its two sides moved 0.4 Å sideways from the ideal structure's. The record is for this charge alone, which needn't be the stable one.", "method": "r²SCAN in VASP 6.6.1, with plane waves and PAW, in a fixed periodic cell of 216 sites, in which the faults lie 17 Å apart and the guest 10.9 Å from its images. The learned potential PET-MAD, which knows no charge, relaxed 20 starts, with the guest or its neighbours pushed off each site. r²SCAN relaxed every atom, from each ideal site, shaken and without symmetry. It took the PAW files P, Ga and In_d, and our own optimiser moved the atoms. Any Bader charges are critic2's, on VASP's grid, and any moments are within the PAW spheres. The plane waves had a cutoff of 350 eV, with Gaussian smearing of 0.01 eV, and energies are taken to zero width. The k-mesh was 2×2×1, shifted off Γ. Each final structure was run with and without spin, unless it had closed shells and a gap of over 0.4 eV, and the lower state kept. HSE06 and PBEsol repeated the main sites as single points on r²SCAN's structures, at 350 and 350 eV. The structures were scaled by 1.001 for PBEsol, which brings the pure host to that functional's own volume. HSE06 began from r²SCAN's spin, at the one k-point (¼, ¼, ¼) and with a coarser grid for the orbitals, and its energies add r²SCAN's change from those to its own mesh and grid. There is no spin–orbit coupling, and no vibration or temperature. Neighbours are listed out to 2.89 Å, or to 1.22 times the nearest one's distance if that is more. The clean fault's and the perfect crystal's values are from smaller cells, with their own meshes and cutoffs.", "known_errors": "No segregation energy has been checked against a measurement. Wider or longer cells moved ten guests' energies by 0.003 eV (3%) on average, and at most by 0.019. A search with about three times the starts, and harder shakes, changed one of 32 cases drawn at random by over 0.01 eV: an interstitial H, by 0.08. None of those guests had a lone pair. Any checks and tests that are quoted were made in another program, our DFT code, on like cells. On 33 cases in semiconductors, the two programs' segregation energies differed on average by 0.005 eV (2%) in r²SCAN and 0.004 (2%) in HSE06, and at most by 0.04 of 1.5 eV.", "doubts": ["Some of these results are doubtful; see the notes after them."], "segregation_energy_on_the_site_nearest_the_fault's_middle_eV": {"r2SCAN": 0.031, "HSE06": 0.033, "PBEsol": 0.013}, "agreement": "The methods agree on the sign. They span 0.02, or 78% of their mean size.", "lowest_site_near_the_fault": {"height_ang": -2.88, "segregation_energy_eV": {"r2SCAN": -0.085, "HSE06": -0.084, "PBEsol": -0.075}}, "sites": [{"height_ang": -0.92, "segregation_energy_eV": {"r2SCAN": 0.031, "HSE06": 0.033, "PBEsol": 0.013}, "r2SCAN": {"without_the_guest": {"neighbours_ang": "1 P at 2.362, 2 P at 2.398, 1 Ga at 2.407"}, "neighbours_ang": "1 P at 2.501, 1 Ga at 2.527, 2 P at 2.532", "move_off_the_site_ang": 0.03, "bader_charge_e": 0.7, "gap_on_a_mesh_that_misses_the_band_edges_eV": 1.71}}, {"height_ang": -2.88, "segregation_energy_eV": {"r2SCAN": -0.085, "HSE06": -0.084, "PBEsol": -0.075}, "r2SCAN": {"without_the_guest": {"neighbours_ang": "2 P at 2.364, 1 P at 2.380, 1 P at 2.406"}, "neighbours_ang": "2 P at 2.501, 1 P at 2.517, 1 P at 2.537", "move_off_the_site_ang": 0.01, "bader_charge_e": 0.9, "gap_on_a_mesh_that_misses_the_band_edges_eV": 1.71}}, {"height_ang": -4.86, "segregation_energy_eV": {"r2SCAN": 0.021}, "r2SCAN": {"without_the_guest": {"neighbours_ang": "1 P at 2.353, 1 P at 2.359, 2 P at 2.367"}, "neighbours_ang": "2 P at 2.496, 2 P at 2.501", "move_off_the_site_ang": 0.0, "bader_charge_e": 0.9, "gap_on_a_mesh_that_misses_the_band_edges_eV": 1.71}}, {"height_ang": -6.76, "segregation_energy_eV": {"r2SCAN": -0.055}, "r2SCAN": {"without_the_guest": {"neighbours_ang": "2 P at 2.367, 2 P at 2.375"}, "neighbours_ang": "2 P at 2.502, 2 P at 2.514", "move_off_the_site_ang": 0.01, "bader_charge_e": 0.9, "gap_on_a_mesh_that_misses_the_band_edges_eV": 1.71}}, {"height_ang": 8.7, "role": "the reference", "stands_at_eV": 0.0, "r2SCAN": {"without_the_guest": {"neighbours_ang": "2 P at 2.361, 2 P at 2.368"}, "neighbours_ang": "4 P at 2.500", "move_off_the_site_ang": 0.0, "bader_charge_e": 0.9, "gap_on_a_mesh_that_misses_the_band_edges_eV": 1.72}}], "relaxation_volume_at_the_reference_from_the_cell's_pressure_r2SCAN_ang3": 9.5, "clean_fault_r2SCAN": {"energy_mJ_per_m2": 569, "expansion_along_the_normal_ang": 0.016, "volume_for_each_site_ang3": 20.44}, "perfect_crystal_r2SCAN": {"space_group": "F-43m (216)", "unstrained_cell_to_which_the_indices_refer": {"a_ang": 5.466, "b_ang": 5.466, "c_ang": 5.466, "alpha": 90.0, "beta": 90.0, "gamma": 90.0}, "bulk_modulus_at_fixed_shape_and_sites_GPa": 91, "unstrained_gap_on_its_own_denser_mesh_eV": 1.9}, "structures_r2SCAN": {"about": "The atoms are those nearest the guest, in Å from it, with z along the fault's normal.", "cell_ang": [[0.0, 10.933, 0.0], [-11.596, 0.0, 0.0], [0.0, 0.0, 34.819]], "at_a_height_of_-0.92_ang": ["In 0.000 0.000 0.000", "P 0.001 -1.293 -2.141", "Ga -0.001 -1.617 1.942", "P -2.023 1.521 -0.048", "P 2.023 1.522 -0.048", "P 1.950 2.554 1.898", "P -1.952 2.554 1.897", "Ga -1.947 -2.599 -1.991", "Ga 1.948 -2.599 -1.991", "Ga 3.878 0.030 -0.004", "Ga -3.879 0.030 -0.004", "P -0.001 -0.290 3.885", "Ga 0.002 0.146 -3.986", "P 1.953 -2.975 1.900", "P -1.956 -2.975 1.899", "Ga 1.952 2.926 -1.984", "Ga -1.951 2.926 -1.984", "Ga -0.001 3.948 1.844"], "at_the_reference": ["In 0.000 0.000 0.000", "P 0.001 1.447 -2.038", "P 0.000 1.447 2.039", "P -2.035 -1.452 0.001", "P 2.036 -1.453 0.001", "Ga 3.885 -0.002 0.001", "Ga -3.885 -0.002 0.001", "Ga 0.000 0.002 -3.889", "Ga 0.000 0.002 3.891", "Ga -1.949 2.763 -1.967", "Ga 1.950 2.763 -1.967", "Ga -1.953 -2.764 -1.962", "Ga -1.949 2.763 1.968", "Ga 1.954 -2.764 -1.962", "Ga 1.954 -2.764 1.963", "Ga 1.950 2.763 1.968", "Ga -1.953 -2.764 1.963"]}, "notes_on_the_results": {"doubts": ["The two farthest sites differ by 0.055 eV, or 65% of the largest energy near the fault, so the reference is that uncertain."]}, "run_times": ["r²SCAN relaxation of the perfect crystal, in VASP (2 atoms): 101 s on 16 vCPUs (AMD EPYC).", "a search of a boundary's structures on the learned potential PET-MAD (36 atoms): 53 s on 16 vCPUs (AMD EPYC).", "r²SCAN relaxation of a fault, with single points of it and of the perfect crystal, in VASP (36 atoms): 2,203 s on 32 vCPUs (AMD EPYC).", "a search of a guest's sites and forms on the learned potential PET-MAD (216 atoms): 152 s on 16 vCPUs (AMD EPYC).", "r²SCAN runs of the wide cell without a guest, in VASP, 2 runs (216 atoms): 381 to 2,933 s each on 32 vCPUs (AMD EPYC).", "r²SCAN relaxation and single point of a guest at one site, in VASP, 5 runs (216 atoms): 1,262 to 3,440 s each on 32 vCPUs (AMD EPYC).", "HSE06 single points on r²SCAN's structures, in VASP, 3 runs (216 atoms): 2,223 to 2,616 s each on 32 vCPUs (AMD EPYC).", "PBEsol search for the perfect crystal's volume, in VASP (2 atoms): 11 s on 16 vCPUs (AMD EPYC).", "PBEsol single points on r²SCAN's structures, in VASP, 3 runs (216 atoms): 247 to 679 s each on 32 vCPUs (AMD EPYC)."]}